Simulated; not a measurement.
{"series": "The slip by [0 0 1] on (1 1 0) in B2 RuAl, by normal strain", "what_changes": "the normal strain", "about": "These values are gathered from the members' own records, and the series may have further members that aren't given here. A pair of members is compared in the methods that have both. The methods disagree on it if two put it in opposite orders, each by more than any stated margin, and it's otherwise too close to tell if one is within that margin. Signs are counted likewise. A percentage is null where the mean size is within the margin. Agreement between methods doesn't show that they're right.", "quantities": [{"quantity": "the highest energy on the straight path, in mJ/m²", "methods_and_checks": [{"for": ["−3% of normal strain", "+3% of normal strain"], "about": "r²SCAN relaxed a member in the DFT code, with plane waves and PAW, and any other functional is a single point on that structure, scaled to its own volume but for HSE06 and TASK. The strain lies along the normal, with the plane's lattice held. Every functional's energy is at r²SCAN's constant normal stress, and counts the work done against that, which is most of the strain's effect, so their agreement on it says little. The energy of slip hasn't been checked against measurements. The effect of strain or of carriers hasn't been checked against measurements."}, {"for": ["none"], "about": "r²SCAN relaxed a member in the DFT code, with plane waves and PAW, and any other functional is a single point on that structure, scaled to its own volume but for HSE06 and TASK. The energy of slip hasn't been checked against measurements."}], "members": [{"member": "−3% of normal strain", "note": "r²SCAN gave atoms moments of up to 0.26 μB, though the host isn't a magnet. It tends to overstate metals' magnetism. The free path has a cusp or a jump between two of its points, so its true top may lie between them.", "r2SCAN": 1515.0, "PBEsol": 1589.0, "RPBE": 1421.0, "LDA": 1602.0}, {"member": "none", "note": "r²SCAN gave atoms moments of up to 0.39 μB, though the host isn't a magnet. It tends to overstate metals' magnetism. The free path has a cusp or a jump between two of its points, so its true top may lie between them.", "r2SCAN": 1130.0, "PBEsol": 1235.0, "RPBE": 1058.0, "LDA": 1255.0}, {"member": "+3% of normal strain", "note": "r²SCAN gave atoms moments of up to 0.48 μB, though the host isn't a magnet. It tends to overstate metals' magnetism.", "r2SCAN": 793.0, "PBEsol": 906.0, "RPBE": 730.0, "LDA": 933.0}], "agreement": {"margin": 5.0, "all methods": {"on_each_member's_sign": {"agree": 3, "disagree": 0}, "on_each_pair's_order": {"agree": 3, "disagree": 0}}, "PBEsol against r2SCAN": {"on_each_member's_sign": {"agree": 3, "disagree": 0}, "on_each_pair's_order": {"agree": 3, "disagree": 0}, "mean_difference": 97.3, "mean_absolute_difference_as_percent_of_the_mean_size": 8.5, "mean_absolute_difference_in_changes_between_members_as_percent_of_their_mean_size": 5.4}, "RPBE against r2SCAN": {"on_each_member's_sign": {"agree": 3, "disagree": 0}, "on_each_pair's_order": {"agree": 3, "disagree": 0}, "mean_difference": -76.3, "mean_absolute_difference_as_percent_of_the_mean_size": 6.7, "mean_absolute_difference_in_changes_between_members_as_percent_of_their_mean_size": 4.3}, "LDA against r2SCAN": {"on_each_member's_sign": {"agree": 3, "disagree": 0}, "on_each_pair's_order": {"agree": 3, "disagree": 0}, "mean_difference": 117.0, "mean_absolute_difference_as_percent_of_the_mean_size": 10.2, "mean_absolute_difference_in_changes_between_members_as_percent_of_their_mean_size": 7.3}}}, {"quantity": "the highest energy on the path that relaxes sideways, in mJ/m²", "methods_and_checks": [{"for": ["−3% of normal strain"], "about": "r²SCAN relaxed a member in the DFT code, with plane waves and PAW, and any other functional is a single point on that structure, scaled to its own volume but for HSE06 and TASK. The strain lies along the normal, with the plane's lattice held. Every functional's energy is at r²SCAN's constant normal stress, and counts the work done against that, which is most of the strain's effect, so their agreement on it says little. The energy of slip hasn't been checked against measurements. The effect of strain or of carriers hasn't been checked against measurements."}, {"for": ["none"], "about": "r²SCAN relaxed a member in the DFT code, with plane waves and PAW, and any other functional is a single point on that structure, scaled to its own volume but for HSE06 and TASK. The energy of slip hasn't been checked against measurements."}], "members": [{"member": "−3% of normal strain", "note": "r²SCAN gave atoms moments of up to 0.26 μB, though the host isn't a magnet. It tends to overstate metals' magnetism. The free path has a cusp or a jump between two of its points, so its true top may lie between them.", "r2SCAN": 1247.0, "PBEsol": 1227.0, "RPBE": 1125.0, "LDA": 1253.0}, {"member": "none", "note": "r²SCAN gave atoms moments of up to 0.39 μB, though the host isn't a magnet. It tends to overstate metals' magnetism. The free path has a cusp or a jump between two of its points, so its true top may lie between them.", "r2SCAN": 1025.0, "PBEsol": 1036.0, "RPBE": 914.0, "LDA": 1059.0}], "agreement": {"margin": 5.0, "all methods": {"on_each_member's_sign": {"agree": 2, "disagree": 0}, "on_each_pair's_order": {"agree": 1, "disagree": 0}}, "PBEsol against r2SCAN": {"on_each_member's_sign": {"agree": 2, "disagree": 0}, "on_each_pair's_order": {"agree": 1, "disagree": 0}, "mean_difference": -4.5, "mean_absolute_difference_as_percent_of_the_mean_size": 1.4, "mean_absolute_difference_in_changes_between_members_as_percent_of_their_mean_size": 14.0}, "RPBE against r2SCAN": {"on_each_member's_sign": {"agree": 2, "disagree": 0}, "on_each_pair's_order": {"agree": 1, "disagree": 0}, "mean_difference": -116.0, "mean_absolute_difference_as_percent_of_the_mean_size": 10.3, "mean_absolute_difference_in_changes_between_members_as_percent_of_their_mean_size": 5.0}, "LDA against r2SCAN": {"on_each_member's_sign": {"agree": 2, "disagree": 0}, "on_each_pair's_order": {"agree": 1, "disagree": 0}, "mean_difference": 20.0, "mean_absolute_difference_as_percent_of_the_mean_size": 1.8, "mean_absolute_difference_in_changes_between_members_as_percent_of_their_mean_size": 12.6}}}]}